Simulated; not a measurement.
{"formula": "In4AtBr3", "space_group": "Cmmm", "property": "orbital make-up of the electronic states", "method": {"name": "r²SCAN+rVV10, with Löwdin's projections of the states", "program": "our DFT code", "known_error": "In our tests on 61 crystals, our DFT code and VASP agreed within 0.05 eV on a centre and 1 point on a share nine times in ten, but another choice of orbitals often changes a share by 10 to 60% of itself, and typically moves a centre by 0.1 eV, or by 0.3 for an early metal's d and 0.7 for a metal's p."}, "notes": ["Our DFT code projects the states on free atoms' orbitals, made orthogonal by Löwdin's method, and our own script averages over energy, so counts and shares are approximate.", "A shell's centre is the mean energy of the middle 80% of its filled states, over all its element's atoms, and its marks are the means around their 10% and 90% points. Its count includes its share of the bonds, so a formally empty shell has one too.", "Energies are from the valence-band top, and states are counted down to −17 eV. A shell may have gaps between its marks, so its centre is a mean and needn't be a level. Weight in a distant band can pull a mark far out, and the centre too.", "The shares of the highest filled and the lowest empty state are means over any states that are degenerate with them. Those within 0.3 eV can differ, since a flatter band nearby can outweigh that state.", "The rest of the states lies in shells that aren't named, such as most elements' outer s, or in no orbital, as between the atoms.", "These states are calculated without spin–orbit coupling, which would split At 6p, Br 4p and In 5p.", "The remaining notes are on the crystal's structure and ground state.", "Nearly all the compounds of At from which the hull is built are copies of like elements' compounds, so a missing competing phase is likelier than usual.", "Spin–orbit coupling, left out unless a result names it, is strong in At. In our r²SCAN tests it raised four astatides' formation energies by 0.2 eV per At atom, lowered KAtF₄'s by as much, and narrowed the astatides' gaps by up to 0.9 eV.", "With spin–orbit coupling a gap in r²SCAN+rVV10 is usually too narrow, so it needn't be nearer the real one than the gap without."], "caution": "The crystal's structure or ground state is in some doubt; see the notes after the results.", "structure": {"cell": {"a": 9.301, "b": 13.334, "c": 4.769}, "sites": [["In", "4g", 0.2338, 0, 0], ["In", "4j", 0, 0.2425, 0.5], ["At", "2c", 0.5, 0, 0.5], ["Br", "2d", 0, 0, 0.5], ["Br", "4e", 0.25, 0.25, 0]], "relaxed_in": "r²SCAN+rVV10", "starting_structure": "a guess, made by putting other elements into another crystal's structure, with its cell estimated from like compounds, by learned potentials and a fit to DFT's volumes"}, "values": {"filled_shells": {"In 5s": {"electrons_per_atom": 1.9, "centre_eV": -3.5, "lower_mark_eV": -5.6, "upper_mark_eV": -0.9}, "In 5p": {"electrons_per_atom": 0.9, "centre_eV": null, "lower_mark_eV": null, "upper_mark_eV": -1.6}, "At 6p": {"electrons_per_atom": 5.1, "centre_eV": -2.87, "lower_mark_eV": -5.0, "upper_mark_eV": -1.1}, "Br 4p": {"electrons_per_atom": 5.3, "centre_eV": -3.46, "lower_mark_eV": -5.2, "upper_mark_eV": -1.7}}, "shares_within_0.3_eV_of_the_valence_band_top_percent": {"In 5s": 47, "Br 4p": 27, "At 6p": 19, "In 5p": 5, "the rest": 1}, "shares_within_0.3_eV_of_the_conduction_band_bottom_percent": {"In 5p": 82, "Br 4p": 2, "In 5s": 2, "the rest": 14}, "shares_of_the_highest_filled_state_percent": {"In 5s": 50, "Br 4p": 25, "At 6p": 24, "the rest": 1}, "shares_of_the_lowest_empty_state_percent": {"In 5p": 86, "the rest": 14}}, "ground_state": {"method": "r²SCAN+rVV10", "program": "our DFT code", "energy_above_hull_meV_per_atom": 79, "magnetic_order": "none"}, "notes_on_the_results": {"notes": ["Part of In 5p lies far down, among the s bands, which pull its lower mark down to −15.2 eV, and can pull its centre too, which comes out at −4.72 eV, so neither is given as a value.", "The remaining notes are on the crystal's structure and ground state.", "At its size, the gap in r²SCAN+rVV10 is typically 20 to 40% too narrow, by our tests, and can be under half the real one."]}, "run_times": {"this_property": ["Our DFT code, r²SCAN+rVV10 single point with density of states (8 atoms, 96 k-points, 768-point k-mesh for the density of states): 22 s on 16 vCPUs (Intel Xeon)."]}}